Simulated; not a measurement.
{"material": "Imma Zn₂SnO₄(101) [spinel (111)] on Pmc2₁ InGaN₂(100) [wurtzite (11-20)]", "family": "junctions of semiconductors and insulators", "design": {"substrate": "InGaN2", "film": "Zn2SnO4", "fit": 1}, "method": "One abrupt interface between two stoichiometric slabs in vacuum, at 0 K, with the film strained to the substrate. Indices are on the axes of each space group's standard setting. Each crystal was relaxed beforehand in r²SCAN+rVV10 in VASP. The learned potential PET-MAD ranked its faces and endings, and with D3 chose the arrangement, and but for magnetic metals and some other magnets set the film's thinning and inner displacements and each slab's far face, which DFT holds as they are. r²SCAN+rVV10 in our DFT code (PAW, 480 eV, dipole correction) relaxed up to 6 Å on each side of the interface, and the same atoms of each slab alone, for up to three pairs of endings. The values are those of the pair with the highest work of separation less the cost of its two cuts, which is the potential's less what the bare slabs gain in DFT. That pair's bare film is then compared, by its shape, with a table, made once beforehand, of the substrates that this library's calculations relaxed for the same cut of its face. Here the most like of them lies clearly above the lowest in a cell that tiles this one, of those with no more paired anions. So the film is also started from that lowest slab, strained to fit, and relaxed and run in the same way as the search's. It ends 0.12 J/m² lower, so the work of separation, the film's bare levels and the dipole are that film's. The field that carries the film's band edges to the interface in the joined cell is still fitted with the search's own film. Band edges are those of the unstrained bulk crystals in HSE06, plus any spin–orbit shift, lined up by the atoms' potentials in each slab's middle, and followed to the interface along any field there. The spin–orbit shifts of InGaN₂ and Zn₂SnO₄ are from r²SCAN in VASP.", "check_against_measurements": {"summary": "The valence offsets were compared with published measurements on 103 pairs, whatever face was measured, and the conduction offsets on 40, many of them derived from measured gaps. They were 0.91 and 0.93 eV off (root mean square). Half of the valence offsets were within 0.38 eV, but 19 missed by over 1 eV, and the worst by 3.9 eV. Sorted afterwards, those with a face that is said to be made neutral by a partly filled plane, or with a warning of a field, did no better than predicting no change, and those with a gap of over 6 eV were about 1.2 eV off. The work and the dipole are unchecked. About a fifth of the library was added after this comparison: most of its magnets, ordered alloys and semimetals, every crystal of over 24 atoms, and those with Pr, Nd or a noble gas.", "properties": {"valence offset": {"bar": "missed, with a mean error in a change of 0.92 eV, against a bar of 0.35 and 1.76 for predicting no change", "least_change_taken_as_resolved": "0.95 eV"}, "conduction offset": {"bar": "missed, with a mean error in a change of 0.70 eV, against a bar of 0.35 and 1.42 for predicting no change", "least_change_taken_as_resolved": "0.95 eV"}}}, "known_limit": "Our DFT code often warns that a k-mesh, which is shifted off Γ, lacks the crystal's symmetry. For 107 bulk crystals with that warning, the HSE06 gaps were within 0.1 eV of VASP's. Its effect on the slabs is untested.", "warnings": ["Under this face, InGaN₂'s ordered cell has planes with unlike shares of In and Ga, where a random alloy's are alike. So its bare levels and the values belong to this ordering and ending, and needn't be the alloy's.", "InGaN₂ is a small ordered cell, which stands for a crystal whose mixed atoms are usually disordered. Its gap and band edges may differ from a random one's by a few tenths of an eV.", "Zn₂SnO₄ is a small ordered cell, which stands for a crystal whose mixed atoms are usually disordered. Its gap and band edges may differ from a random one's by a few tenths of an eV.", "Nothing tests how far the two crystals would react in time, or whether this interface could be grown. Other faces, endings or oxygen contents can give very different values."], "caution": "Some of these results are doubtful; see the notes after them.", "substrate": {"formula": "InGaN2", "space_group": "Pmc2_1", "lattice_lengths_A": [3.341, 5.848, 5.45], "face": "(100)", "cells_in_the_ending": 1, "outer_planes_before_relaxing": "In₂N₂, Ga₂N₂ at 1.7 Å", "on_the_relaxed_bare_face": "each element's outermost atom lies at a depth of 0.0 Å for N, 0.1 Å for In and 1.6 Å for Ga", "hse06_gap_eV": 1.59, "r2scan_rvv10_gap_without_spin_orbit_coupling_eV": 0.82, "spin_orbit_coupling_included": true, "bare_ionisation_energy_eV": 5.53, "bare_electron_affinity_eV": 3.94}, "film": {"formula": "Zn2SnO4", "space_group": "Imma", "lattice_lengths_A": [5.984, 6.236, 8.66], "face": "(101)", "cells_in_the_ending": 2, "outer_planes_before_relaxing": "Zn, Zn₂ at 0.7 Å, O₈ at 1.3 Å, Zn₂Sn₄ at 2.5 Å", "on_the_relaxed_bare_face": "each element's outermost atom lies at a depth of 0.0 Å for Zn, 0.4 Å for O and 1.7 Å for Sn", "note": "The lattice lengths are the unstrained crystal's, and the bare levels the strained film's.", "hse06_gap_eV": 2.82, "r2scan_rvv10_gap_without_spin_orbit_coupling_eV": 1.53, "spin_orbit_coupling_included": true, "bare_ionisation_energy_eV": 7.02, "bare_electron_affinity_eV": 4.2}, "fit": "2 cells of Zn₂SnO₄(101) on 2 of InGaN₂(100), with [1-1-1] along [010], in 63.7 Å² and 252 atoms; the film is strained by +1.8% and −4.6% in the plane and +1.2% along its normal", "values": {"valence_offset_eV": -1.5, "conduction_offset_eV": -0.28, "work_of_separation_J_per_m2": 1.69, "shortest_distance_across_A": 1.89, "interface_dipole_eV": -0.02, "alignment": "staggered (type II), with the lower conduction edge in Zn₂SnO₄ and the higher valence edge in InGaN₂"}, "standard_errors": {}, "definitions": {"valence_offset_eV": "The film's valence edge less the substrate's.", "conduction_offset_eV": "The film's conduction edge less the substrate's.", "work_of_separation_J_per_m2": "The energy to part the interface into two relaxed slabs, with the film still strained.", "shortest_distance_across_A": "The shortest distance between an atom of the substrate and one of the film.", "interface_dipole_eV": "How far joining raises the film's levels against the substrate's, from where a common vacuum level puts them."}, "search": ["the learned potential PET-MAD, with D3's dispersion, relaxed 32 placings of 2 pairs of endings, and has a work of separation of 1.73 J/m² for this one, against its own bare slabs", "InGaN₂ ends, before relaxing and in one cell of its face, in In₂N₂, Ga₂N₂ at 1.7 Å", "Zn₂SnO₄(101) is made neutral by a partly filled outer plane, and ends, before relaxing and in 2 cells of its face, in Zn, Zn₂ at 0.7 Å, O₈ at 1.3 Å, Zn₂Sn₄ at 2.5 Å", "InGaN₂'s indices are on its ordered cell's axes, and its (100) is the (11-20) face of its parent wurtzite", "Zn₂SnO₄'s indices are on its ordered cell's axes, and its (101) is the (111) face of its parent spinel"], "other_endings": ["with InGaN₂ ending in Ga₂N₂, In₂N₂ at 1.7 Å, the search's own cells rank 0.54 J/m² behind in the same DFT, and that pair was taken no further"], "bonding": "shortest distance across 1.89 Å (Zn–N, the film's atom first); contacts within 1.17 times their covalent radii and 0.7 Å of both atoms' shortest: Zn–N 4.7 per nm² at 1.89–1.97 Å, O–In 6.3 per nm² at 2.33–2.37 Å", "structure": {"cell_A": [[0.0, 5.848, 0.0], [-10.899, 0.0, 0.0], [0.0, 0.0, 60.48]], "symbols": "Ga Ga N N In In N N Ga Ga N N In In N N Ga Ga N N In In N N Ga Ga N N In In N N Ga Ga N N In In N N Ga Ga N N In In N N Ga Ga N N In In N N Ga Ga N N In In N N Ga Ga N N In In N N Ga Ga N N In In N N Ga Ga N N In In N N Ga Ga N N In In N N Ga Ga N N In In N N Ga Ga N N In In N N Zn Zn Zn O O O O O O O O Zn Sn Sn Zn Sn Sn O O O O O O O O Zn Zn Zn Zn Zn Zn O O O O O O O O Zn Sn Sn Zn Sn Sn O O O O O O O O Zn Zn Zn Zn Zn Zn O O O O O O O O Zn Sn Sn Zn Sn Sn O O O O O O O O Zn Zn Zn Zn Zn Zn O O O O O O O O Zn Sn Sn Zn Sn Sn O O O O O O O O Zn Zn Zn Zn Zn Zn O O O O O O O O Zn Sn Sn Zn Sn Sn O O O O O O O O Zn Zn Zn", "substrate_atoms": 112, "positions_from_the_learned_potential_A": [[-2.63, 3.64, 6.92], [-5.36, 2.21, 6.92], [-0.83, 3.78, 6.59], [-3.56, 2.07, 6.6], [-5.47, 4.88, 8.23], [-2.74, 0.97, 8.23], [-3.3, 4.76, 8.34], [-0.58, 1.09, 8.34], [-2.71, 3.85, 10.01], [-5.44, 2.0, 10.01], [-0.77, 3.78, 9.96], [-3.49, 2.07, 9.96], [-5.45, 4.84, 11.64], [-2.72, 1.01, 11.64], [-3.28, 4.77, 11.64], [-0.55, 1.08, 11.64], [-2.72, 3.86, 13.31], [-5.44, 1.99, 13.31], [-0.77, 3.76, 13.31], [-3.5, 2.09, 13.31], [-5.45, 4.84, 14.98], [-2.72, 1.01, 14.98], [-3.28, 4.77, 14.98], [-0.55, 1.08, 14.98], [-2.72, 3.86, 16.66], [-5.44, 1.99, 16.66], [-0.77, 3.76, 16.66], [-3.5, 2.09, 16.66], [-5.45, 4.84, 18.33], [-2.72, 1.01, 18.33], [-3.28, 4.77, 18.33], [-0.55, 1.08, 18.33], [-2.72, 3.86, 20.0], [-5.44, 1.99, 20.0], [-0.77, 3.76, 20.0], [-3.5, 2.09, 20.0], [-5.45, 4.84, 21.67], [-2.72, 1.01, 21.67], [-3.28, 4.77, 21.67], [-0.55, 1.08, 21.67], [-2.72, 3.86, 23.34], [-5.44, 1.99, 23.34], [-0.77, 3.76, 23.34], [-3.5, 2.09, 23.34], [-5.48, 4.8, 25.07], [-2.79, 1.03, 25.12], [-3.32, 4.79, 24.93], [-0.6, 1.09, 24.96], [-2.72, 3.92, 26.59], [-5.47, 1.92, 26.72], [-0.79, 3.8, 26.66], [-3.54, 2.16, 26.84], [-5.1, 4.72, 28.37], [-2.74, 1.23, 28.67], [-3.06, 5.03, 28.08], [-0.59, 1.24, 28.19], [-8.08, 3.64, 6.92], [-10.81, 2.21, 6.92], [-6.28, 3.78, 6.59], [-9.01, 2.07, 6.6], [-0.02, 4.88, 8.23], [-8.19, 0.97, 8.23], [-8.75, 4.76, 8.34], [-6.03, 1.09, 8.34], [-8.16, 3.85, 10.01], [-10.89, 2.0, 10.01], [-6.22, 3.78, 9.96], [-8.94, 2.07, 9.96], [-10.9, 4.84, 11.64], [-8.17, 1.01, 11.64], [-8.73, 4.77, 11.64], [-6.0, 1.08, 11.64], [-8.17, 3.86, 13.31], [-10.89, 1.99, 13.31], [-6.22, 3.76, 13.31], [-8.95, 2.09, 13.31], [-10.9, 4.84, 14.98], [-8.17, 1.01, 14.98], [-8.73, 4.77, 14.98], [-6.0, 1.08, 14.98], [-8.17, 3.86, 16.66], [-10.89, 1.99, 16.66], [-6.22, 3.76, 16.66], [-8.95, 2.09, 16.66], [-10.9, 4.84, 18.33], [-8.17, 1.01, 18.33], [-8.73, 4.77, 18.33], [-6.0, 1.08, 18.33], [-8.17, 3.86, 20.0], [-10.89, 1.99, 20.0], [-6.22, 3.76, 20.0], [-8.95, 2.09, 20.0], [-10.9, 4.84, 21.67], [-8.17, 1.01, 21.67], [-8.73, 4.77, 21.67], [-6.0, 1.08, 21.67], [-8.17, 3.86, 23.34], [-10.89, 1.99, 23.34], [-6.22, 3.76, 23.34], [-8.95, 2.09, 23.34], [-0.01, 4.88, 25.01], [-8.14, 1.0, 24.96], [-8.72, 4.78, 24.95], [-5.98, 1.06, 25.0], [-8.23, 3.84, 26.6], [-0.04, 2.03, 26.57], [-6.26, 3.71, 26.82], [-8.98, 2.08, 26.62], [-0.48, 4.98, 28.45], [-8.25, 0.78, 28.11], [-9.11, 4.74, 28.07], [-6.14, 0.81, 28.17], [-0.64, 3.01, 53.89], [-2.71, 0.23, 53.06], [-8.04, 3.26, 53.11], [-4.5, 0.28, 52.88], [-1.64, 1.79, 52.93], [-9.94, 3.32, 53.0], [-7.08, 4.8, 52.87], [-1.51, 4.56, 52.98], [-7.02, 1.74, 52.84], [-4.25, 3.18, 52.78], [-9.8, 0.39, 52.72], [-10.59, 1.81, 51.5], [-10.7, 4.78, 51.69], [-2.58, 3.21, 51.67], [-5.34, 4.65, 51.91], [-5.27, 1.75, 51.76], [-7.96, 0.33, 51.75], [-0.74, 3.28, 50.61], [-6.24, 0.36, 50.54], [-3.49, 1.8, 50.51], [-8.96, 4.74, 50.53], [-0.58, 0.32, 50.44], [-3.39, 4.63, 50.52], [-5.96, 3.24, 50.51], [-8.86, 1.72, 50.48], [-2.44, 0.29, 49.82], [-7.8, 3.23, 49.87], [-9.69, 0.35, 49.19], [-4.34, 3.33, 49.25], [-0.74, 3.42, 48.53], [-6.19, 0.49, 48.53], [-2.62, 3.38, 47.91], [-10.59, 4.93, 47.87], [-8.07, 0.45, 47.91], [-5.14, 2.0, 47.87], [-10.57, 1.86, 47.88], [-5.12, 4.78, 47.88], [-2.4, 0.41, 47.87], [-7.85, 3.33, 47.87], [-8.83, 4.83, 46.71], [-8.83, 1.91, 46.71], [-0.66, 0.45, 46.71], [-3.38, 1.91, 46.71], [-3.38, 4.83, 46.71], [-6.1, 3.37, 46.71], [-9.81, 0.49, 45.55], [-4.36, 3.41, 45.55], [-1.64, 4.88, 45.55], [-7.09, 1.96, 45.55], [-9.59, 3.37, 45.51], [-1.61, 1.81, 45.55], [-4.14, 0.44, 45.51], [-7.06, 4.74, 45.55], [-0.57, 3.33, 44.9], [-6.02, 0.4, 44.9], [-7.95, 3.42, 44.22], [-2.5, 0.49, 44.22], [-9.88, 0.58, 43.55], [-4.43, 3.51, 43.55], [-0.85, 0.54, 42.93], [-8.83, 2.09, 42.89], [-6.3, 3.47, 42.93], [-3.38, 5.02, 42.89], [-8.81, 4.87, 42.89], [-3.36, 1.95, 42.89], [-0.64, 3.42, 42.89], [-6.09, 0.49, 42.89], [-7.07, 2.0, 41.73], [-7.07, 4.92, 41.73], [-9.79, 3.46, 41.73], [-1.62, 4.92, 41.73], [-1.62, 2.0, 41.73], [-4.34, 0.54, 41.73], [-8.05, 3.5, 40.57], [-2.6, 0.58, 40.57], [-10.78, 2.05, 40.57], [-5.33, 4.97, 40.57], [-7.83, 0.53, 40.53], [-10.75, 4.83, 40.57], [-2.38, 3.45, 40.53], [-5.3, 1.9, 40.57], [-9.71, 0.49, 39.91], [-4.26, 3.41, 39.91], [-6.18, 0.58, 39.24], [-0.73, 3.5, 39.24], [-8.12, 3.6, 38.56], [-2.67, 0.67, 38.56], [-9.99, 3.55, 37.94], [-7.07, 5.11, 37.91], [-4.54, 0.63, 37.94], [-1.62, 2.18, 37.91], [-7.05, 2.04, 37.91], [-1.6, 4.96, 37.91], [-9.78, 0.58, 37.91], [-4.33, 3.51, 37.91], [-5.31, 5.01, 36.74], [-5.31, 2.09, 36.74], [-8.03, 0.62, 36.75], [-10.76, 2.09, 36.74], [-10.76, 5.01, 36.74], [-2.58, 3.55, 36.75], [-6.28, 0.66, 35.58], [-0.84, 3.59, 35.58], [-9.01, 5.06, 35.58], [-3.56, 2.14, 35.58], [-6.07, 3.54, 35.54], [-8.99, 1.99, 35.58], [-0.62, 0.62, 35.54], [-3.54, 4.92, 35.58], [-7.93, 3.51, 35.0], [-2.49, 0.57, 34.92], [-4.36, 3.66, 34.22], [-9.87, 0.67, 34.31], [-6.22, 0.79, 33.61], [-0.88, 3.66, 33.57], [-8.11, 0.75, 33.06], [-5.26, 2.32, 32.86], [-2.74, 3.64, 32.89], [-10.68, 5.17, 33.0], [-5.11, 5.14, 32.86], [-10.71, 2.1, 33.0], [-7.94, 3.68, 32.98], [-2.52, 0.59, 32.89], [-3.43, 2.12, 31.83], [-3.36, 5.03, 31.51], [-6.19, 3.78, 31.81], [-8.97, 5.14, 31.9], [-8.92, 2.2, 31.94], [-0.76, 0.65, 31.8], [-4.62, 3.78, 30.46], [-9.83, 0.8, 30.73], [-7.27, 2.43, 30.59], [-1.53, 5.1, 30.55], [-4.13, 0.8, 30.47], [-7.15, 5.19, 30.69], [-9.77, 3.56, 30.67], [-1.72, 2.06, 30.63], [-6.04, 0.96, 30.14], [-0.03, 2.37, 29.64], [-8.19, 3.93, 29.51]], "relaxed_positions_A": [[-2.63, 3.64, 6.92], [-5.36, 2.21, 6.92], [-0.83, 3.78, 6.59], [-3.56, 2.07, 6.6], [-5.47, 4.88, 8.23], [-2.74, 0.97, 8.23], [-3.3, 4.76, 8.34], [-0.58, 1.09, 8.34], [-2.71, 3.85, 10.01], [-5.44, 2.0, 10.01], [-0.77, 3.78, 9.96], [-3.49, 2.07, 9.96], [-5.45, 4.84, 11.64], [-2.72, 1.01, 11.64], [-3.28, 4.77, 11.64], [-0.55, 1.08, 11.64], [-2.72, 3.86, 13.31], [-5.44, 1.99, 13.31], [-0.77, 3.76, 13.31], [-3.5, 2.09, 13.31], [-5.45, 4.84, 14.98], [-2.72, 1.01, 14.98], [-3.28, 4.77, 14.98], [-0.55, 1.08, 14.98], [-2.72, 3.86, 16.66], [-5.44, 1.99, 16.66], [-0.77, 3.76, 16.66], [-3.5, 2.09, 16.66], [-5.45, 4.84, 18.33], [-2.72, 1.01, 18.33], [-3.28, 4.77, 18.33], [-0.55, 1.08, 18.33], [-2.72, 3.86, 20.0], [-5.44, 1.99, 20.0], [-0.77, 3.76, 20.0], [-3.5, 2.09, 20.0], [-5.45, 4.84, 21.67], [-2.72, 1.01, 21.67], [-3.28, 4.77, 21.67], [-0.55, 1.08, 21.67], [-2.72, 3.86, 23.34], [-5.44, 1.99, 23.34], [-0.77, 3.76, 23.34], [-3.5, 2.09, 23.34], [-5.48, 4.79, 25.06], [-2.8, 1.04, 25.11], [-3.32, 4.79, 24.94], [-0.61, 1.09, 24.96], [-2.72, 3.93, 26.6], [-5.48, 1.92, 26.73], [-0.79, 3.81, 26.67], [-3.54, 2.16, 26.84], [-5.12, 4.72, 28.36], [-2.74, 1.22, 28.66], [-3.08, 5.02, 28.1], [-0.59, 1.23, 28.19], [-8.08, 3.64, 6.92], [-10.81, 2.21, 6.92], [-6.28, 3.78, 6.59], [-9.01, 2.07, 6.6], [-0.02, 4.88, 8.23], [-8.19, 0.97, 8.23], [-8.75, 4.76, 8.34], [-6.03, 1.09, 8.34], [-8.16, 3.85, 10.01], [-10.89, 2.0, 10.01], [-6.22, 3.78, 9.96], [-8.94, 2.07, 9.96], [-10.9, 4.84, 11.64], [-8.17, 1.01, 11.64], [-8.73, 4.77, 11.64], [-6.0, 1.08, 11.64], [-8.17, 3.86, 13.31], [-10.89, 1.99, 13.31], [-6.22, 3.76, 13.31], [-8.95, 2.09, 13.31], [-10.9, 4.84, 14.98], [-8.17, 1.01, 14.98], [-8.73, 4.77, 14.98], [-6.0, 1.08, 14.98], [-8.17, 3.86, 16.66], [-10.89, 1.99, 16.66], [-6.22, 3.76, 16.66], [-8.95, 2.09, 16.66], [-10.9, 4.84, 18.33], [-8.17, 1.01, 18.33], [-8.73, 4.77, 18.33], [-6.0, 1.08, 18.33], [-8.17, 3.86, 20.0], [-10.89, 1.99, 20.0], [-6.22, 3.76, 20.0], [-8.95, 2.09, 20.0], [-10.9, 4.84, 21.67], [-8.17, 1.01, 21.67], [-8.73, 4.77, 21.67], [-6.0, 1.08, 21.67], [-8.17, 3.86, 23.34], [-10.89, 1.99, 23.34], [-6.22, 3.76, 23.34], [-8.95, 2.09, 23.34], [-0.01, 4.88, 25.01], [-8.14, 1.01, 24.97], [-8.73, 4.78, 24.95], [-5.98, 1.06, 25.0], [-8.23, 3.86, 26.6], [-0.04, 2.04, 26.57], [-6.27, 3.71, 26.81], [-8.98, 2.08, 26.63], [-0.43, 4.98, 28.46], [-8.26, 0.82, 28.15], [-9.09, 4.76, 28.08], [-6.15, 0.81, 28.17], [-0.64, 3.0, 53.89], [-2.71, 0.22, 53.07], [-8.04, 3.26, 53.11], [-4.5, 0.28, 52.88], [-1.64, 1.78, 52.93], [-9.94, 3.31, 53.0], [-7.09, 4.79, 52.87], [-1.51, 4.56, 52.98], [-7.03, 1.74, 52.84], [-4.25, 3.17, 52.78], [-9.8, 0.39, 52.72], [-10.6, 1.8, 51.5], [-10.7, 4.78, 51.69], [-2.58, 3.2, 51.67], [-5.35, 4.64, 51.92], [-5.28, 1.74, 51.76], [-7.96, 0.32, 51.75], [-0.75, 3.27, 50.61], [-6.24, 0.35, 50.54], [-3.49, 1.79, 50.51], [-8.96, 4.73, 50.54], [-0.58, 0.31, 50.45], [-3.39, 4.62, 50.52], [-5.96, 3.24, 50.51], [-8.87, 1.71, 50.49], [-2.45, 0.28, 49.83], [-7.8, 3.22, 49.87], [-9.69, 0.35, 49.19], [-4.34, 3.33, 49.25], [-0.74, 3.41, 48.53], [-6.19, 0.49, 48.53], [-2.62, 3.37, 47.91], [-10.6, 4.92, 47.88], [-8.07, 0.45, 47.91], [-5.15, 2.0, 47.88], [-10.57, 1.85, 47.88], [-5.12, 4.78, 47.88], [-2.4, 0.4, 47.88], [-7.85, 3.32, 47.88], [-8.83, 4.83, 46.71], [-8.83, 1.9, 46.72], [-0.66, 0.44, 46.72], [-3.38, 1.9, 46.71], [-3.38, 4.83, 46.72], [-6.11, 3.36, 46.72], [-9.81, 0.48, 45.55], [-4.36, 3.4, 45.55], [-1.64, 4.88, 45.55], [-7.09, 1.95, 45.55], [-9.59, 3.36, 45.52], [-1.61, 1.81, 45.55], [-4.14, 0.43, 45.52], [-7.06, 4.73, 45.55], [-0.57, 3.32, 44.9], [-6.02, 0.39, 44.9], [-7.95, 3.41, 44.22], [-2.5, 0.48, 44.22], [-9.88, 0.58, 43.55], [-4.43, 3.5, 43.55], [-0.86, 0.53, 42.93], [-8.84, 2.09, 42.89], [-6.31, 3.46, 42.93], [-3.39, 5.01, 42.89], [-8.81, 4.87, 42.9], [-3.36, 1.94, 42.9], [-0.64, 3.41, 42.89], [-6.09, 0.49, 42.89], [-7.07, 1.99, 41.73], [-7.07, 4.92, 41.73], [-9.8, 3.45, 41.73], [-1.62, 4.92, 41.73], [-1.62, 1.99, 41.73], [-4.35, 0.53, 41.73], [-8.05, 3.49, 40.57], [-2.6, 0.57, 40.57], [-10.78, 2.04, 40.57], [-5.33, 4.96, 40.57], [-7.83, 0.52, 40.53], [-10.75, 4.82, 40.57], [-2.38, 3.45, 40.53], [-5.3, 1.9, 40.57], [-9.71, 0.48, 39.91], [-4.26, 3.41, 39.91], [-6.19, 0.57, 39.24], [-0.74, 3.5, 39.24], [-8.12, 3.59, 38.57], [-2.67, 0.66, 38.57], [-10.0, 3.55, 37.95], [-7.07, 5.1, 37.91], [-4.55, 0.62, 37.95], [-1.62, 2.17, 37.91], [-7.05, 2.03, 37.91], [-1.6, 4.95, 37.91], [-9.78, 0.58, 37.91], [-4.33, 3.5, 37.91], [-5.31, 5.0, 36.75], [-5.31, 2.08, 36.75], [-8.03, 0.62, 36.75], [-10.76, 2.08, 36.75], [-10.76, 5.0, 36.75], [-2.58, 3.54, 36.75], [-6.29, 0.66, 35.59], [-0.84, 3.58, 35.59], [-9.02, 5.05, 35.59], [-3.57, 2.13, 35.59], [-6.07, 3.54, 35.55], [-8.99, 1.99, 35.59], [-0.62, 0.61, 35.55], [-3.54, 4.91, 35.59], [-7.94, 3.51, 34.99], [-2.5, 0.57, 34.9], [-4.36, 3.66, 34.22], [-9.87, 0.66, 34.3], [-6.21, 0.77, 33.6], [-0.88, 3.66, 33.56], [-8.11, 0.76, 33.06], [-5.26, 2.31, 32.87], [-2.74, 3.63, 32.89], [-10.68, 5.17, 33.0], [-5.11, 5.13, 32.87], [-10.7, 2.09, 33.0], [-7.94, 3.67, 32.98], [-2.51, 0.58, 32.89], [-3.43, 2.11, 31.82], [-3.34, 5.02, 31.5], [-6.19, 3.77, 31.81], [-8.96, 5.14, 31.9], [-8.92, 2.2, 31.93], [-0.75, 0.65, 31.8], [-4.61, 3.77, 30.47], [-9.83, 0.79, 30.73], [-7.27, 2.43, 30.6], [-1.52, 5.08, 30.56], [-4.12, 0.78, 30.48], [-7.15, 5.18, 30.69], [-9.76, 3.56, 30.66], [-1.71, 2.04, 30.63], [-6.03, 0.97, 30.14], [-0.02, 2.36, 29.63], [-8.17, 3.93, 29.5]], "largest_force_eV_per_A": 0.063}, "notes_on_the_results": {"warnings": ["Zn₂SnO₄'s bare levels, and so the dipole, are those of its partly filled plane, and may be far from a real surface's. So may the line-up, where the crystals hardly bond.", "The joined cell has rearranged, moving an atom of Zn in Zn₂SnO₄ by 1.5 Å, and another search could end elsewhere.", "Alone, the slab of Zn₂SnO₄ has rearranged, moving an atom of Zn by 1.8 Å. Its bare levels are that slab's, and the work is measured against it.", "The joined cell is the search's own, and wasn't started again from the lower bare film, so it may not be the lowest. A lower one would have a higher work, and could have another line-up and dipole.", "The comparison with measurements had each search's own bare slabs and joined cell, so it doesn't test a work that is found this way."]}, "run_times": ["structure search with the learned potential PET-MAD and D3 (252 atoms): 728 s on 16 vCPUs (AMD EPYC).", "r²SCAN+rVV10 potentials and edges of a bulk crystal in our DFT code, 2 runs (8 to 14 atoms): 4 to 10 s each on 16 vCPUs (AMD EPYC).", "HSE06 band edges of a bulk crystal in our DFT code, 2 runs (8 to 14 atoms): 15 to 22 s each on 16 vCPUs (AMD EPYC).", "r²SCAN+rVV10 relaxation of a slab in our DFT code, 5 runs (112 to 252 atoms): 91 to 1,096 s each on 16 vCPUs (AMD EPYC).", "r²SCAN+rVV10 single point of a slab in our DFT code, 5 runs (112 to 252 atoms): 42 to 436 s each on 16 vCPUs (AMD EPYC).", "r²SCAN+rVV10 relaxation of the film that starts from the table's slab in our DFT code (140 atoms): 590 s on 16 vCPUs (Intel Xeon).", "r²SCAN+rVV10 single point of the film that starts from the table's slab in our DFT code (140 atoms): 110 s on 16 vCPUs (Intel Xeon).", "HSE06 band edges of InGaN₂, at listed points and over the zone, in our DFT code (8 atoms): 9 s on 16 vCPUs (AMD EPYC).", "HSE06 band edges of Zn₂SnO₄, at listed points and over the zone, in our DFT code (14 atoms): 13 s on 16 vCPUs (Intel Xeon)."]}